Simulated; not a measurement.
{"property": "nucleation of a metal on a surface: a small cluster, flat against heaped", "metal": "Cu", "atoms": 4, "substrate": "α-cristobalite SiO₂(101) with 4.9 single silanols per nm²", "series": ["Cu clusters on α-cristobalite SiO₂(101) with 4.9 single silanols per nm², by the number of atoms", "Clusters of 4 atoms on α-cristobalite SiO₂(101) with 4.9 single silanols per nm², by the metal", "Clusters of 4 Cu atoms, by the substrate"], "slab": "The slab was cut from the bulk crystal, with two sheets of tetrahedra. Its lowest layers are held at the bulk's places, and their cut bonds are capped with H. Its top was annealed with the learned potential PET-MAD-S 1.6, and r²SCAN+rVV10 then chose among several forms. Its cell has 112 atoms.", "method": "Plane-wave PAW DFT, with a dipole correction, a 2×2 k-mesh and 0.03 eV of Gaussian smearing, from which the energies are extrapolated to none. r²SCAN+rVV10 (cutoff 570 eV) chose the structures. PBEsol (510 eV) and rev-vdW-DF2 (510 eV) relaxed those again wherever they give a value, with no wider search. All are on r²SCAN+rVV10's lattice. HSE06+D3(BJ) (510 eV) gives single points on r²SCAN+rVV10's structures. In the DFT code each final energy had a search for lower electronic states with collinear spins, which doesn't try every magnetic order. There is no spin–orbit, zero-point or thermal term, and no vibrations were calculated. The free atom is in each method's lowest state, which needn't be the real atom's.", "search": "The learned potentials PET-MAD-S v1.6.0 and PET-OMat-S v1.0.0 (with D3) and a third one relaxed 522 random, grown and altered starts, some of them as deep as the lone adatom, and any that split or came within 4.3 Å of its periodic image was dropped. r²SCAN+rVV10 at 450 eV on a 1×1 k-mesh shifted off Γ began to relax 23 of their low structures, and went on with 7, of which 2 had the full settings. A potential also chose some of the relaxations' steps, but every structure here ends on DFT's own forces (at most 0.06 eV/Å, or 0.08 in the other relaxed methods). The lone adatom was relaxed from a structure that another search had found. The heaped cluster was relaxed from a structure that another search had found.", "definitions": "A cluster is heaped if an atom sits on top of others, or stands over 1.2 Å above one and clearly further from the slab, so an upright one counts. Any other is called flat, and can be tilted, puckered or even three-dimensional. Either may be a saddle. One under which a bond of the slab has parted counts apart, as reacted. Reactions, alloying and defects weren't searched for. But for their difference, the energies are of the lower of flat and heaped, and a positive binding is a gain.", "known_errors": "This method missed our own marks against measurements. In r²SCAN+rVV10, dimers' binding on metals had a median error of 47% (0.09 eV; always guessing the measured median gives 34%), too strong in 6 of 14, with the right sign in 10 of 11 changes over 0.1 eV. Lone atoms' binding, nearly all on metals, had a median error of 26% (0.53 eV; always guessing the measured median gives 15%), too strong in 21 of 26, with the right sign in 48 of 62 changes over 0.1 eV. Whether the flat cluster of six is the lower gave the observed wetting in 50 of 59 pairs, and wrongly said 'wets' in 9 and 'does not wet' in 0, while guessing that metals alone are wetted gets 50. No nitride, silica or passivated face was among these. A search of twice the effort from another seed, on 25 random pairs of this sort, ended over 0.1 eV lower for 8 of 129 structures and as much higher for 1 (by at most 1.2 eV, or 11% of that one's binding against free atoms). It found 6 forms that the first hadn't, and missed 3. With a denser mesh (and a metal one layer thicker) or a wider sheet, the binding per atom of 12 clusters of four against free atoms moved by at most 0.09 eV (2%). Heaped less flat moved by at most 0.11 eV (10% of its mean size), but for one case whose new search missed the lowest heap, by 2.0 eV.", "doubts": ["Some of these results are doubtful; see the notes after them."], "note": "Its flat form's atoms differ in height by 1.1 Å, so that form isn't a level layer.", "energies_eV": {"heaped less flat, for the whole cluster (positive if flat is lower)": {"r²SCAN+rVV10": 0.03, "PBEsol": 0.06, "rev-vdW-DF2": 0.06, "HSE06+D3(BJ)": -0.01}, "binding per atom, against lone adatoms": {"r²SCAN+rVV10": 1.37, "PBEsol": 1.47, "rev-vdW-DF2": 1.37, "HSE06+D3(BJ)": 1.26}, "binding of the last atom, against a lone adatom": {"r²SCAN+rVV10": 2.0, "PBEsol": 2.21, "rev-vdW-DF2": 2.08}, "energy per atom over the bulk metal": {"r²SCAN+rVV10": 2.02, "PBEsol": 1.97, "rev-vdW-DF2": 1.74}, "binding per atom, against free atoms": {"r²SCAN+rVV10": 2.11, "PBEsol": 2.11, "rev-vdW-DF2": 1.86, "HSE06+D3(BJ)": 1.72}, "binding against two clusters, of 2 and 2 atoms": {"r²SCAN+rVV10": 1.15, "PBEsol": 0.99, "rev-vdW-DF2": 0.82, "HSE06+D3(BJ)": 0.76}}, "agreement_on_the_sign": {"heaped less flat, for the whole cluster (positive if flat is lower)": "too close to tell, as a value is within 0.05 eV of zero", "binding per atom, against lone adatoms": "all 4 methods agree"}, "structures_in_r²SCAN+rVV10": {"surface_cell_ang": [[12.86, 0.0], [-2.05, 12.69]], "flat": {"shape": "planar", "raised_atoms": 0, "distances_between_neighbours_ang": [2.24, 2.3, 2.34, 2.34, 2.43], "each_atom's_nearest_in_the_slab_ang": ["O 2.04, H 2.11", "H 2.55", "O 1.98", "H 2.37"], "heights_over_the_clean_slab's_highest_atom_but_H_ang": [1.14, 1.94, 0.93, 2.05], "largest_move_of_a_slab_atom_but_H_ang": 0.47, "bader_charge_e": 0.12, "atoms'_Hirshfeld_moments_muB": [0.0, 0.0, 0.0, 0.0], "moment_of_the_cell_muB": 0.0, "highest_filled_and_lowest_empty_level_on_the_mesh_from_the_vacuum_eV": [-4.27, -2.67], "binding_within_the_cluster_lifted_off_and_frozen_eV": 6.76, "binding_of_that_frozen_cluster_to_the_slab_eV": 1.69, "distance_to_its_periodic_image_ang": 9.7, "atoms_from_its_middle_ang": ["Cu 0.79 1.88 -0.37", "Cu -0.83 -1.84 0.42", "Cu 0.84 -0.54 -0.59", "Cu -0.80 0.50 0.54"], "nearest_slab_atoms_ang": ["O 2.40 -0.88 -1.75", "O 2.20 3.00 -1.33", "H -1.15 2.13 -1.14", "H -2.71 -3.14 -0.70", "H 2.96 3.21 -0.79", "H 3.30 -0.71 -1.44", "O -1.59 2.60 -1.91", "Si 2.19 -1.40 -3.31", "O 0.64 -1.70 -3.56", "O -0.70 0.50 -3.39", "Si 2.30 3.55 -2.89"]}, "heaped": {"shape": "planar", "raised_atoms": 2, "distances_between_neighbours_ang": [2.21, 2.31, 2.32, 2.4, 2.44], "each_atom's_nearest_in_the_slab_ang": ["O 2.01", "O 2.07", "H 2.51", "H 2.50"], "heights_over_the_clean_slab's_highest_atom_but_H_ang": [0.51, 0.83, 2.31, 2.1], "largest_move_of_a_slab_atom_but_H_ang": 0.32, "bader_charge_e": 0.1, "atoms'_Hirshfeld_moments_muB": [0.0, 0.0, 0.0, 0.0], "moment_of_the_cell_muB": 0.0, "highest_filled_and_lowest_empty_level_on_the_mesh_from_the_vacuum_eV": [-4.34, -2.67], "binding_within_the_cluster_lifted_off_and_frozen_eV": 6.75, "binding_of_that_frozen_cluster_to_the_slab_eV": 1.67, "distance_to_its_periodic_image_ang": 9.0, "atoms_from_its_middle_ang": ["Cu -0.27 -0.57 -0.93", "Cu 1.98 0.30 -0.61", "Cu 0.24 0.61 0.87", "Cu -1.95 -0.34 0.66"], "nearest_slab_atoms_ang": ["O -0.47 -1.41 -2.74", "O 3.62 -0.36 -1.69", "H -1.92 -2.50 -0.60", "H 0.34 2.19 -1.08", "H 4.50 -0.17 -1.33", "Si 0.59 -0.69 -3.77", "Si -1.76 -2.45 -2.79", "O 0.73 0.88 -3.47", "O -1.96 -3.14 -1.34", "Si 3.56 -0.98 -3.22", "O 3.54 3.14 -1.37", "O 2.03 -1.36 -3.55", "O 0.04 2.82 -1.76"]}}, "states_in_HSE06+D3(BJ)": {"flat": {"moment_of_the_cell_muB": 0.0, "highest_filled_and_lowest_empty_level_on_the_mesh_from_the_vacuum_eV": [-4.34, -2.28]}, "heaped": {"moment_of_the_cell_muB": 0.0, "highest_filled_and_lowest_empty_level_on_the_mesh_from_the_vacuum_eV": [-4.44, -2.27]}, "clean slab": {"band_edges_from_the_vacuum_on_a_2x2_mesh_through_Gamma_eV": [-9.17, -1.4]}, "D3's_part_of_heaped_less_flat_which_can_jump_with_coordination_eV": -0.02}, "lone_adatom": {"binding_against_the_free_atom_eV": {"r²SCAN+rVV10": 0.74, "PBEsol": 0.64, "rev-vdW-DF2": 0.49, "HSE06+D3(BJ)": 0.46}, "in_r²SCAN+rVV10": {"each_atom's_nearest_in_the_slab_ang": ["O 1.99, H 2.19"], "heights_over_the_clean_slab's_highest_atom_but_H_ang": [0.67], "largest_move_of_a_slab_atom_but_H_ang": 0.48, "bader_charge_e": 0.1, "atoms'_Hirshfeld_moments_muB": [0.7], "moment_of_the_cell_muB": 1.0, "highest_filled_and_lowest_empty_level_on_the_mesh_from_the_vacuum_eV": [-4.94, -3.34]}}, "free_atom's_unpaired_electrons": {"r²SCAN+rVV10": 1.0, "PBEsol": 1.0, "rev-vdW-DF2": 1.0, "HSE06+D3(BJ)": 1.0}, "bulk_metal_cohesive_energy_eV": {"r²SCAN+rVV10": 4.14, "PBEsol": 4.08, "rev-vdW-DF2": 3.6}, "clean_slab_in_r²SCAN+rVV10": {"band_edges_from_the_vacuum_on_a_2x2_mesh_through_Gamma_eV": [-8.31, -1.59]}, "other_runs": "Those of the lone adatom, the clean slab and the other references are in this pair's record of two atoms, and each smaller cluster's in its own.", "notes_on_the_results": {"doubts": ["Under the flat cluster of 3, a slab atom over 4.5 Å away moved by 1.4 Å, so its energy may include a change of the surface itself.", "Under the heaped cluster of 3, a slab atom over 4.5 Å away moved by 1.3 Å, so its energy may include a change of the surface itself.", "The lone adatom is only metastable. A separate search found one that stretches or opens a bond of the surface, and is more strongly bound by 0.63 eV in r²SCAN+rVV10 (46% of its binding), 0.42 eV in PBEsol (40% of its binding) and 0.34 eV in rev-vdW-DF2 (41% of its binding)."]}, "run_times": ["relaxations with a learned potential, and not DFT, 5 runs (116 atoms): 1 to 17 s each on one shared H100.", "search for a cluster's structures on the learned potential PET-MAD-S v1.6.0 (116 atoms): 797 s on 8 vCPUs (AMD EPYC).", "search for a cluster's structures on the learned potential PET-OMat-S v1.0.0 (116 atoms): 639 s on 8 vCPUs (AMD EPYC).", "r²SCAN+rVV10 points of a first look at a cluster, in the DFT code, 7 runs (116 atoms): 86 to 127 s each on 8 vCPUs (AMD EPYC).", "r²SCAN+rVV10 points of a first look at a cluster (first steps chosen on PET-MAD-S v1.6.0, corrected to them), in the DFT code, 2 runs (116 atoms): 108 to 140 s each on 8 vCPUs (AMD EPYC).", "r²SCAN+rVV10 points of a first look at a cluster (first steps chosen on PET-OMat-S v1.0.0, corrected to them), in the DFT code, 6 runs (116 atoms): 99 to 127 s each on 8 vCPUs (AMD EPYC).", "r²SCAN+rVV10 points that relax a cluster, in the DFT code, 5 runs (116 atoms): 71 to 101 s each on 8 vCPUs (AMD EPYC, Intel Xeon).", "r²SCAN+rVV10 points that relax a cluster (first steps chosen on PET-OMat-S v1.0.0, corrected to them), in the DFT code (116 atoms): 89 s on 8 vCPUs (AMD EPYC).", "r²SCAN+rVV10 points that relax a cluster, with the search for lower states, in the DFT code, 2 runs (116 atoms): 287 to 310 s each on 16 vCPUs (AMD EPYC).", "search for a cluster's structures at the lone adatom's depth, on the learned potential PET-MAD-S v1.6.0 (116 atoms): 299 s on 16 vCPUs (AMD EPYC).", "search for a cluster's structures at the lone adatom's depth, on the learned potential PET-OMat-S v1.0.0 (116 atoms): 235 s on 16 vCPUs (AMD EPYC).", "r²SCAN+rVV10 points of a first look at a cluster (first steps chosen on PET-MAD-S v1.6.0, corrected to them), in the DFT code, 4 runs (116 atoms): 20 to 24 s each on one H100.", "r²SCAN+rVV10 points of a first look at a cluster (first steps chosen on PET-OMat-S v1.0.0, corrected to them), in the DFT code, 4 runs (116 atoms): 18 to 56 s each on one H100.", "r²SCAN+rVV10 points that relax a cluster (first steps chosen on PET-OMat-S v1.0.0, corrected to them), in the DFT code (116 atoms): 26 s on one H100.", "PBEsol points that relax a cluster, with the search for lower states, in the DFT code, 2 runs (116 atoms): 119 to 134 s each on 16 vCPUs (AMD EPYC).", "rev-vdW-DF2 points that relax a cluster, with the search for lower states, in the DFT code, 2 runs (116 atoms): 114 to 140 s each on 16 vCPUs (AMD EPYC).", "HSE06+D3(BJ) single point of a cluster on its slab, with the search for lower states, in the DFT code, 2 runs (116 atoms): 52 to 53 s each on one H100.", "r²SCAN+rVV10 single points of a cluster lifted off its slab, with the search for lower states, in the DFT code, 2 runs (4 atoms): 58 to 61 s each on 8 vCPUs (AMD EPYC).", "HSE06+D3(BJ) single point of a cluster on its slab, with the search for lower states, in the DFT code (116 atoms): 47 s on one H200.", "r²SCAN+rVV10 points that relax a cluster, with the search for lower states, in the DFT code (116 atoms): 37 s on one H100.", "PBEsol points that relax a cluster, with the search for lower states, in the DFT code (116 atoms): 41 s on one H100.", "rev-vdW-DF2 points that relax a cluster, with the search for lower states, in the DFT code (116 atoms): 30 s on one H100.", "r²SCAN+rVV10 single points of a cluster lifted off its slab, with the search for lower states, in the DFT code (4 atoms): 17 s on one H100."]}